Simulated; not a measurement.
{"film": "amorphous In–Zn oxide (In:Zn = 1:3)", "defect": "one H in an oxygen vacancy", "series": "Single H atoms in oxygen vacancies in amorphous In–Zn oxide (In:Zn = 1:3), from site to site", "method": "Plane-wave PAW DFT in our DFT code, at the one k-point (¼, ¼, ¼) and at the film's own fixed lattice. r²SCAN found the structures, with the middle of a smooth cutoff at 330 eV in the searches and then at 540 eV. HSE06, DD-PBE0 and HISS are single points at those structures, at 510 eV. DD-PBE0 has 1/ε∞ = 0.252 of exact exchange, by the film's calculated ε∞, and HISS is a double range-separated hybrid. An even number of electrons was relaxed without spin, and then tested for a lower magnetic state in r²SCAN, but in the hybrids only at saddles with a narrow gap. \"HSE06, relaxed\" is no single point, but has each structure converged again in HSE06. At each charge DFT relaxed starting structures about the site, and for a full shell that stayed there a learned potential proposed more. The lowest form at the site was taken, which needn't be the lowest in the cell. Where hops were searched, it then settled, step by step, into any lower minimum that it reaches with its electrons kept, either over less than 0.2 eV or, if that minimum is no hop away, by a way no higher than its lowest hop. Values are for the settled form unless they say otherwise. Only forms with the H on metal were searched, and a hydroxyl beside trapped electrons may lie lower. Further electrons count as the defect's if a metal within 4.2 Å of the H has a good share of them, so their trap may be a new bond beside it. Some starts at −1 moved metals or an O by 1 to 3 Å to make room for one, and how fast such a form arises is unknown. The learned potential followed up only the first round of those starts, and only where that gave a new or lower form. A hop moves an O or H by over 1.5 Å to another site, or changes what an H is bonded to. It keeps any trapped electrons at every minimum and saddle on its way, and in r²SCAN has a barrier back of at least 0.15 eV. Its barrier is r²SCAN's highest saddle over the start, with no zero-point energy or correction for images. Where it has several, those within 0.1 eV of that one were tested too, and some lower ones, as where its prefactor is large. Its rate adds the waiting time over any of them that lengthens the wait by a quarter or more in some method. An untested one may still be the slowest. A rate is along that one way, and counts no time in any minimum but the start. A hop's end may fall further. A single hop may be undone, so these aren't the activation energies of diffusion. Climbing-image nudged elastic bands (NEBs) ran towards the likeliest neighbouring minima. A saddle was sought at each hump, and any that converged was relaxed down both sides, until saddles, or NEBs with no hump, joined the two ends, or a few rounds had run. The lowest hops found are given, with each sort of end in turn. Rates are from harmonic transition-state theory with quantum modes and no thermal expansion, times Skodje and Truhlar's tunnelling factor for a parabolic barrier. A prefactor is one saddle's rate divided by exp(−barrier/kT), so it includes the zero-point energy, which the barrier leaves out. Every method's rate has r²SCAN's prefactor, in which any other mode within 15 cm⁻¹ of zero counts as 15. The modes are the whole cell's, at the lower cutoff. Structures and charges are r²SCAN's. In, Ga and Zn count as bonded to O within 2.65, 2.35 and 2.5 Å, and to H within 2.45, 2.2 and 2.25. A bond to O is broken or made if it passes that by 0.15 Å on both sides. Coordinates are in Å from the O, the vacant site, the H or the middle of two H.", "film's_making": "The film is modelled by 7 cubic, periodic and stoichiometric cells of 153 atoms, with no surface and no hydrogen of their own. A learned potential cooled each from a melt, at 30 K/ps from 1,900 to 700 K, at no pressure. Most compositions were cooled more slowly, but those like this one then tend to crystallise. 3 more of this film's cells were dropped for beginning to crystallise. r²SCAN relaxed the cells to zero pressure, though a cube keeps a shear stress of about 1 GPa, and aged them: it put a vacancy (neutral, and +2) or a proton at each O, or a hydride beside each metal atom, relaxed, undid that and relaxed again, and kept any form that was over 0.04 eV lower with no O–O or metal–metal bond. A wider search can still find lower ones. A sputtered or ALD film isn't made so, and its structure may differ.", "known_errors": "At 34 sites r²SCAN's search was repeated with twice the effort and another seed. Of their 50 lowest barriers, 37 stayed within 0.05 eV. The rest moved by a median of 24%, and three several-fold, mostly as the defect began in another form. At the full cutoff and with opposite finite differences, 12 hops' r²SCAN prefactors moved by 0.08 of a decade (root mean square; 20%), but the harmonic approximation itself wasn't tested. Converged again in cells eight times as large, in r²SCAN at the lower cutoff, 61 barriers moved by 0.10 eV (root mean square; 12% of their mean), and most where the defect rearranges the film widely. Nine more had saddles whose filled level lay over r²SCAN's conduction edge or within 0.3 eV of it, and at least four of those ionised. Even with their electrons kept at the defect, the nine fell by 25% on average (17% in HSE06 at those structures), and two by over 75%. At the same structures, 31 r²SCAN barriers differed in VASP by 0.05 eV (root mean square; 6%). Against the RPA at the same structures, 36 barriers of defects with H were on average 12% lower in r²SCAN, and 7 to 8% in HSE06 and DD-PBE0, while HISS's scattered by 12%. For 24 of bare vacancies, the root mean square difference was 5% in HSE06 and DD-PBE0, 10% in r²SCAN and 14% in HISS.", "lab_check": "We found no measured barrier or rate that is known to be this defect's, so these values are unchecked. Models of films' anneals and transistors' drift that were built on like calculations have missed their tests against measurements.", "cell": {"atoms": "In18 Zn54 O81", "side_Å": 12.39, "film's_density_g/cm³": 6.03}, "site": "cell 3, site 77 (In2Zn2), an O that was chosen at random, apart from its cell's others", "charges": [{"charge": "+1", "start": {"vacant_O_site_in_the_perfect_film": {"its_metals_(and_how_many_O_each_has)": "Zn at 1.92 Å (4 O), Zn at 2.15 Å (5 O), In at 2.17 Å (5 O), In at 2.43 Å (6 O)", "Bader_charge_e": -1.28, "electron's_potential_energy_over_the_mean_at_O_eV": 0.11}, "hydrogen_is": "H on metal", "hydrogen": [{"nearest_O_Å": 2.668, "its_metals": "Zn at 1.60 Å (3 O), Zn at 1.82 Å (4 O)", "Bader_charge_e": -0.42}]}, "search": "36 relaxations at neighbouring places, 21 NEBs and 32 saddles", "ionising": "It can give electrons to the conduction band, as it becomes a hydroxyl. In r²SCAN the lowest such way found has its top 2.14 eV over the start. That is only an upper bound, and has no rate, since the band lies well over its true edge at this k-point.", "hops": [{"hop": "from H on metal to a hydroxyl", "saddles_on_the_way": 1, "H_moves_Å": [1.93], "film's_change": {"furthest_move": "Zn by 0.43 Å", "bonds_broken": "1 Zn–O"}, "saddle": {"its_unstable_mode_moves_most": "H", "hydrogen": [{"nearest_O_Å": 1.424, "next_O_Å": 2.73, "between_those_O_Å": 2.78, "nearest_O's_metals": "Zn at 1.93 Å (4 O), Zn at 2.05 Å (4 O), In at 2.24 Å (5 O)", "its_metals": "Zn at 1.75 Å (3 O), Zn at 1.82 Å (3 O)", "Bader_charge_e": 0.0}], "atoms_within_3.5_Å_of_the_moving_H_xyz": "H 0.00 0.00 0.00; O -0.83 1.12 -0.27; Zn -0.65 -1.52 -0.58; Zn 1.07 -1.00 1.08; Zn 0.65 2.29 -0.71; O -2.53 -1.04 0.13; Zn -1.56 1.82 1.50; O -0.27 -1.12 2.70; O 2.26 0.24 2.02; O -0.50 -1.61 -2.59; In -2.99 0.83 -0.78; Zn 0.68 0.52 3.23; O -0.13 2.21 2.70", "imaginary_wavenumber_cm⁻¹": 1123}, "end": {"hydrogen_is": "a hydroxyl", "hydrogen": [{"nearest_O_Å": 0.997, "next_O_Å": 2.54, "between_those_O_Å": 2.81, "nearest_O's_metals": "Zn at 1.98 Å (4 O), Zn at 2.12 Å (4 O), In at 2.31 Å (5 O)", "Bader_charge_e": 0.49}], "trapped_electrons": {"of_the_highest_filled_level": "Zn with 3 O has 18% (and gains 0.53 e), Zn with 3 O has 14% (and gains 0.46 e)", "closest_of_those_metals": "Zn–Zn at 2.40 Å, against 2.66 in the perfect film"}}, "end_over_the_start_eV": {"r²SCAN": 0.43, "HSE06": 0.43, "DD-PBE0": 0.44, "HISS": 0.58, "HSE06, relaxed": 0.42}, "barrier_eV": {"r²SCAN": 0.93, "HSE06": 1.03, "DD-PBE0": 1.04, "HISS": 1.23, "HSE06, relaxed": 1.03}, "barrier's_range_across_methods": {"eV": 0.3, "percent_of_their_mean": 28}, "zero-point_change_eV": -0.07, "rates": {"100 °C": {"prefactor_THz": 170.0, "log10_of_the_rate_per_second": {"r²SCAN": 1.7, "HSE06": 0.3, "DD-PBE0": 0.2, "HISS": -2.4, "HSE06, relaxed": 0.3}, "range_in_decades": 4.0, "H's_rate_over_D's": 3.1}, "250 °C": {"prefactor_THz": 69.0, "log10_of_the_rate_per_second": {"r²SCAN": 4.9, "HSE06": 3.9, "DD-PBE0": 3.8, "HISS": 2.0, "HSE06, relaxed": 3.9}, "range_in_decades": 2.9, "H's_rate_over_D's": 2.0}, "400 °C": {"prefactor_THz": 49.0, "log10_of_the_rate_per_second": {"r²SCAN": 6.7, "HSE06": 6.0, "DD-PBE0": 5.9, "HISS": 4.5, "HSE06, relaxed": 6.0}, "range_in_decades": 2.2, "H's_rate_over_D's": 1.7}}}, {"hop": "from H on metal to a hydroxyl", "saddles_on_the_way": 1, "H_moves_Å": [1.75], "film's_change": {"furthest_move": "In by 0.38 Å", "bonds_made": "1 In–O"}, "saddle": {"its_unstable_mode_moves_most": "H", "hydrogen": [{"nearest_O_Å": 1.397, "next_O_Å": 2.89, "between_those_O_Å": 3.1, "nearest_O's_metals": "Zn at 1.99 Å (4 O), In at 2.22 Å (5 O), In at 2.31 Å (6 O)", "its_metals": "Zn at 2.00 Å (3 O), In at 2.37 Å (5 O)", "Bader_charge_e": 0.04}], "atoms_within_3.5_Å_of_the_moving_H_xyz": "H 0.00 0.00 0.00; O 0.66 0.13 -1.22; Zn -0.29 -0.52 1.91; In 1.67 -1.65 -0.36; Zn -2.28 -0.69 0.44; Zn -0.88 0.07 -2.48; In 1.87 1.42 1.49; Zn -1.00 2.60 0.34; O -2.17 -1.09 -1.57; O 2.64 -0.54 1.10; O -2.49 1.41 0.67; O 0.18 -3.05 -0.46; O 0.74 0.68 3.07; O 0.12 3.09 -1.18; In 1.87 1.93 -2.01; O 0.59 3.07 1.53; O 0.42 -2.21 2.67", "imaginary_wavenumber_cm⁻¹": 1446}, "end": {"hydrogen_is": "a hydroxyl", "hydrogen": [{"nearest_O_Å": 0.98, "next_O_Å": 2.67, "between_those_O_Å": 3.01, "nearest_O's_metals": "Zn at 2.05 Å (4 O), In at 2.32 Å (6 O), In at 2.37 Å (5 O)", "Bader_charge_e": 0.51}], "trapped_electrons": {"of_the_highest_filled_level": "Zn with 3 O has 16% (and gains 0.53 e), Zn with 4 O has 8% (and gains 0.21 e)", "closest_of_those_metals": "Zn–Zn at 2.48 Å, against 2.66 in the perfect film"}}, "end_over_the_start_eV": {"r²SCAN": 0.53, "HSE06": 0.56, "DD-PBE0": 0.6, "HISS": 0.93, "HSE06, relaxed": 0.55}, "barrier_eV": {"r²SCAN": 1.26, "HSE06": 1.35, "DD-PBE0": 1.37, "HISS": 1.71, "HSE06, relaxed": 1.35}, "barrier's_range_across_methods": {"eV": 0.45, "percent_of_their_mean": 32}, "zero-point_change_eV": -0.11, "rates": {"100 °C": {"prefactor_THz": 1400.0, "log10_of_the_rate_per_second": {"r²SCAN": -1.8, "HSE06": -3.1, "DD-PBE0": -3.4, "HISS": -7.9, "HSE06, relaxed": -3.0}, "range_in_decades": 6.1, "H's_rate_over_D's": 6.8}, "250 °C": {"prefactor_THz": 240.0, "log10_of_the_rate_per_second": {"r²SCAN": 2.3, "HSE06": 1.4, "DD-PBE0": 1.2, "HISS": -2.1, "HSE06, relaxed": 1.4}, "range_in_decades": 4.3, "H's_rate_over_D's": 2.6}, "400 °C": {"prefactor_THz": 130.0, "log10_of_the_rate_per_second": {"r²SCAN": 4.7, "HSE06": 4.0, "DD-PBE0": 3.8, "HISS": 1.3, "HSE06, relaxed": 4.0}, "range_in_decades": 3.4, "H's_rate_over_D's": 2.0}}, "notes": ["At the end, in r²SCAN, the highest filled level lies over the conduction edge or within 0.3 eV of it, so in a larger cell the band may take its electrons."]}, {"hop": "from H on metal to a hydroxyl", "saddles_on_the_way": 1, "H_moves_Å": [2.95], "film's_change": {"furthest_move": "Zn by 0.73 Å", "move_over_0.5_Å": "1 Zn", "bonds_broken": "1 Zn–O"}, "saddle": {"its_unstable_mode_moves_most": "H", "hydrogen": [{"nearest_O_Å": 1.499, "its_metals": "Zn at 1.66 Å (3 O), Zn at 1.78 Å (3 O), Zn at 2.09 Å (4 O)", "Bader_charge_e": -0.06}], "atoms_within_3.5_Å_of_the_moving_H_xyz": "H 0.00 0.00 0.00; O -0.67 -1.31 -0.29; Zn -0.63 1.37 -0.69; Zn 1.04 0.96 1.08; Zn 1.12 -1.72 0.42; O 1.81 -1.35 -1.46; O 1.96 -0.66 1.75; O -0.56 0.63 -2.58; O -2.59 1.16 0.07; Zn -1.53 -2.00 1.32; O -0.31 0.96 2.66; In -0.09 -1.58 -2.43; O -0.98 3.26 -0.47; In -2.46 0.86 2.27", "imaginary_wavenumber_cm⁻¹": 967}, "end": {"hydrogen_is": "a hydroxyl", "hydrogen": [{"nearest_O_Å": 0.975, "next_O_Å": 2.0, "between_those_O_Å": 2.94, "nearest_O's_metals": "Zn at 2.00 Å (4 O), Zn at 2.04 Å (4 O), In at 2.40 Å (6 O)", "Bader_charge_e": 0.57}], "trapped_electrons": {"of_the_highest_filled_level": "Zn with 3 O has 19% (and gains 0.53 e), Zn with 3 O has 19% (and gains 0.51 e)", "closest_of_those_metals": "Zn–Zn at 2.35 Å, against 2.66 in the perfect film"}}, "end_over_the_start_eV": {"r²SCAN": 0.25, "HSE06": 0.22, "DD-PBE0": 0.23, "HISS": 0.37, "HSE06, relaxed": 0.22}, "barrier_eV": {"r²SCAN": 1.3, "HSE06": 1.41, "DD-PBE0": 1.42, "HISS": 1.58, "HSE06, relaxed": 1.4}, "barrier's_range_across_methods": {"eV": 0.28, "percent_of_their_mean": 20}, "zero-point_change_eV": -0.05, "rates": {"100 °C": {"prefactor_THz": 69.0, "log10_of_the_rate_per_second": {"r²SCAN": -3.7, "HSE06": -5.1, "DD-PBE0": -5.3, "HISS": -7.5, "HSE06, relaxed": -5.1}, "range_in_decades": 3.8, "H's_rate_over_D's": 2.3}, "250 °C": {"prefactor_THz": 40.0, "log10_of_the_rate_per_second": {"r²SCAN": 1.1, "HSE06": 0.1, "DD-PBE0": 0.0, "HISS": -1.6, "HSE06, relaxed": 0.1}, "range_in_decades": 2.7, "H's_rate_over_D's": 1.7}, "400 °C": {"prefactor_THz": 32.0, "log10_of_the_rate_per_second": {"r²SCAN": 3.8, "HSE06": 3.0, "DD-PBE0": 2.9, "HISS": 1.7, "HSE06, relaxed": 3.0}, "range_in_decades": 2.1, "H's_rate_over_D's": 1.6}}}]}], "note_on_the_runs": "A run of rough relaxations has up to four, with the time of all and the steps of the longest.", "run_times": ["rough r²SCAN relaxations of a search, in our DFT code, 9 runs (153 atoms): 186 to 544 s each on 8 vCPUs (AMD EPYC).", "rough r²SCAN bands, with their saddles and descents, in our DFT code, 21 runs (153 atoms): 341 to 2,444 s each on 8 vCPUs (AMD EPYC).", "r²SCAN saddle search and single point, in our DFT code, 4 runs (153 atoms): 163 to 239 s each on 8 vCPUs (AMD EPYC).", "single points in HSE06, DD-PBE0, HISS, with the search for lower states, in our DFT code, 6 runs (153 atoms): 33 to 84 s each on one H200.", "HSE06 saddle search and single point, in our DFT code, 3 runs (153 atoms): 21 to 24 s each on one H200.", "r²SCAN relaxation and single point, in our DFT code, 3 runs (153 atoms): 150 to 236 s each on 8 vCPUs (AMD EPYC).", "HSE06 relaxation and single point, in our DFT code, 3 runs (153 atoms): 19 to 21 s each on one H200.", "the whole cell's rough r²SCAN force constants, by finite differences, in our DFT code, 4 runs (153 atoms): 135 to 151 s each on one H200."]}